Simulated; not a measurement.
{"subject": "a clean grain boundary", "material": "TiN (rock salt)", "boundary": "Σ25 (710)[001] symmetric tilt boundary", "method": "Plane-wave PAW DFT in our DFT code, at 0 K, without vibrations or spin–orbit coupling. The cell is a periodic bicrystal of 156 atoms, with two equivalent boundaries about 13 Å apart. r²SCAN relaxed its atoms (to 0.01 eV/Å, from a shaken start in place of the program's test for saddles) and its third vector, with the other two held at r²SCAN's bulk lattice. The boundary's energy is the bicrystal's excess over the perfect crystal, on the same k-points in the plane. The work of separation is the energy to part one boundary into two faces in the same repeat, so it has no plastic work and no larger reconstruction. The faces are as the cut leaves them, and may keep part of the boundary. r²SCAN relaxed the faces on a coarser mesh, and their energy is on the bicrystal's. The values in PBEsol and RPBE are single points on r²SCAN's structures, scaled evenly to each method's own bulk volume. The bicrystal's mesh has 56 k-points, a Gaussian smearing of 0.15 eV is extrapolated to none, and the smooth cutoff's middle is 510 eV in r²SCAN, 480 eV in PBEsol and 480 eV in RPBE. The search for lower electronic states was on for these energies.", "search": "Potentials only proposed the structures. 5,197 trials, many with annealing, varied the grains' slide and the boundary's number of atoms, in one coincidence cell alone, at the crystal's own composition. Most ran on the learned potential NEP89, and the learned potential PET-MAD ranked the best. The first two searches, which were independent, did not end on the same energy. r²SCAN relaxed 3 candidates, and this is the lowest that ended soundly, or the simplest within 0.003 J/m² plus 0.7% of it. The cut is the weakest that the potential found among 106 flat and wavy ones.", "lab_check": "Our energies of conducting compounds' boundaries have no lab check, as we found no usable measurement.", "our_tests": "These are of samples from all our crystals. Of 62 boundaries searched again, about three times as long and from other seeds, 4 fell by 3 to 5% in energy and no other by over 1%. In 30, grains 1.7 times as thick changed the energy by 1.3% on average (at most 6.5%), and the excess volume by 0.03 Å (10% of its mean). Relaxing 13 again, with no symmetry and the program's own tolerances and test for saddles, left 12 within 0.5%, while one grain of the other transformed. On six, VASP's r²SCAN was within 3% of our DFT code's in the work of separation, and in the energy within 4%, or 0.003 J/m² for a twin of 0.02.", "doubts": ["Its work of separation is an upper bound, as a larger repeat or a further search may find a weaker cut."], "geometry": {"relation": "The upper grain is the lower one turned by 180° about the boundary's normal.", "disorientation_deg": 16.3, "lower_grain's_directions": {"x": "[001]", "y": "[1-70]"}, "r²SCAN_lattice_constants_A": [4.232, 4.232, 4.232], "in_series": ["symmetric tilt about [001], at 16.3° (the tilt angle, which is 0° on (100))"]}, "boundary_energy_J_m2": {"r²SCAN": 2.053, "PBEsol": 2.111, "RPBE": 1.598}, "work_of_separation_J_m2": {"r²SCAN": 1.42, "PBEsol": 1.44, "RPBE": 0.84}, "agreement": "The methods agree on the sign of the boundary's energy, and span 25% of r²SCAN's value. The methods agree on the sign of the work of separation, and span 42% of r²SCAN's value.", "r²SCAN_plain_faces": {"about": "r²SCAN relaxed the perfect crystal's slab, 14 Å thick or more and in its smallest repeat, at the flat cut on this plane that the potential found weakest. Where the grains' planes differ, it's the mean of their two slabs. The work to those faces is the work of that cleaving less the boundary's energy.", "work_of_cleaving_the_perfect_crystal_J_m2": 3.45, "work_of_separation_to_those_faces_J_m2": 1.4}, "r²SCAN_form": {"about": "A bond joins unlike atoms within 2.64 Å, so any between like atoms go uncounted. An atom is disturbed if its nearest shells, of twelve or more atoms, lie, as a root mean square, over a tenth of the shortest bond from their places in either grain. A hole's radius is the distance from its middle to the nearest nucleus. Counts are for one boundary.", "excess_volume_A3_per_A2": 1.04, "repeat_in_coincidence_cells": 1, "repeat's_area_A2": 63.3, "the_boundary's_plane_is": "a glide plane", "disturbed_atoms_per_nm2": 50.5, "net_bonds_missing_per_nm2": 15.8, "bonds_cut_in_separation_per_nm2": 9.5, "shortest_distances_A": {"bicrystal": {"N–N": 2.84, "N–Ti": 1.92, "Ti–Ti": 2.8}, "bulk": {"N–N": 2.99, "N–Ti": 2.12, "Ti–Ti": 2.99}}, "roomiest_hole's_radius_A": {"bicrystal": 2.99, "bulk": 1.83}}, "r²SCAN_sites": {"about": "The 12 most disturbed of the boundary's unlike sites, and then the bulk's.", "columns": ["element", "height_over_the_boundary_A", "in_each_repeat", "bonds", "shortest_bond_A", "mean_bond_A", "voronoi_volume_A3", "bader_charge_e"], "rows": [["Ti", 2.29, 2, 5, 2.0, 2.08, 13.2, 1.83], ["N", 2.11, 2, 5, 2.03, 2.11, 15.7, -1.78], ["Ti", 1.88, 2, 5, 2.01, 2.1, 12.1, 1.84], ["Ti", 0.96, 2, 5, 1.92, 2.03, 11.2, 1.77], ["N", 0.96, 2, 5, 1.92, 2.05, 12.0, -1.71], ["Ti", 2.67, 2, 5, 2.0, 2.09, 12.9, 1.74], ["N", 2.57, 2, 5, 2.05, 2.09, 13.8, -1.75], ["N", 1.71, 2, 5, 2.1, 2.13, 13.6, -1.79], ["Ti", 1.43, 2, 5, 2.08, 2.11, 10.8, 1.88], ["N", 1.29, 2, 5, 2.12, 2.16, 11.7, -1.81], ["Ti", 2.88, 2, 6, 1.96, 2.1, 9.2, 1.88], ["N", 2.93, 2, 6, 2.02, 2.11, 9.4, -1.86], ["Ti", "bulk", null, 6, 2.12, 2.12, 9.5, 1.83], ["N", "bulk", null, 6, 2.12, 2.12, 9.5, -1.83]]}, "r²SCAN_other_forms": [{"repeat_in_coincidence_cells": 1, "boundary_energy_J_m2": 2.086, "excess_volume_A3_per_A2": 1.21}, {"repeat_in_coincidence_cells": 1, "boundary_energy_J_m2": 2.096, "excess_volume_A3_per_A2": 1.11}], "r²SCAN_structure": {"about": "The relaxed bicrystal, in Cartesian Å. One boundary lies at z = 12.71, and the other at about 0.", "cell": [[4.232, 0.0, 0.0], [0.0, 14.963, 0.0], [0.0, 0.0, 25.419]], "atoms": ["N 1.06 2.43 0.96", "Ti 3.17 2.30 0.96", "N 3.17 0.32 1.04", "Ti 1.06 0.27 1.09", "N 1.06 13.12 1.09", "Ti 3.17 13.14 1.09", "N 3.17 11.00 1.29", "Ti 1.06 11.00 1.43", "N 1.06 8.91 1.71", "Ti 3.17 8.91 1.88", "N 3.17 6.85 2.11", "Ti 1.06 6.88 2.29", "N 1.06 4.84 2.57", "Ti 3.17 4.90 2.67", "Ti 1.06 2.81 2.88", "N 3.17 2.75 2.93", "N 1.06 0.60 3.13", "Ti 3.17 0.57 3.17", "Ti 1.06 13.42 3.26", "N 3.17 13.43 3.27", "N 1.06 11.34 3.48", "Ti 3.17 11.36 3.51", "N 3.17 9.27 3.86", "Ti 1.06 9.29 3.88", "N 1.06 7.19 4.26", "Ti 3.17 7.21 4.27", "N 3.17 5.11 4.66", "Ti 1.06 5.09 4.68", "Ti 3.17 3.00 4.95", "N 1.06 3.02 5.00", "Ti 1.06 0.90 5.18", "N 3.17 0.90 5.23", "N 1.06 13.76 5.40", "Ti 3.17 13.76 5.42", "Ti 1.06 11.66 5.62", "N 3.17 11.66 5.63", "Ti 3.17 9.56 5.96", "N 1.06 9.57 5.96", "N 3.17 7.48 6.35", "Ti 1.06 7.48 6.35", "N 1.06 5.39 6.75", "Ti 3.17 5.41 6.75", "N 3.17 3.31 7.08", "Ti 1.06 3.30 7.09", "Ti 3.17 1.20 7.29", "N 1.06 1.21 7.31", "N 3.17 14.06 7.48", "Ti 1.06 14.06 7.53", "N 1.06 11.95 7.71", "Ti 3.17 11.96 7.76", "Ti 1.06 9.87 8.03", "N 3.17 9.85 8.05", "Ti 3.17 7.76 8.44", "N 1.06 7.77 8.45", "Ti 1.06 5.67 8.83", "N 3.17 5.69 8.85", "Ti 3.17 3.60 9.20", "N 1.06 3.62 9.23", "N 3.17 1.53 9.44", "Ti 1.06 1.54 9.45", "Ti 3.17 14.39 9.54", "N 1.06 14.36 9.58", "N 3.17 12.22 9.78", "Ti 1.06 12.15 9.83", "Ti 3.17 10.06 10.04", "N 1.06 10.13 10.14", "Ti 1.06 8.09 10.42", "N 3.17 8.11 10.60", "Ti 3.17 6.05 10.83", "N 1.06 6.05 11.00", "Ti 1.06 3.96 11.28", "N 3.17 3.96 11.42", "N 1.06 1.84 11.62", "Ti 3.17 1.83 11.62", "Ti 1.06 14.69 11.62", "N 3.17 14.65 11.67", "Ti 3.17 12.66 11.75", "N 1.06 12.54 11.75", "N 3.17 12.54 13.67", "Ti 1.06 12.66 13.67", "N 1.06 14.65 13.75", "Ti 3.17 14.69 13.80", "N 3.17 1.84 13.80", "Ti 1.06 1.83 13.80", "N 1.06 3.96 14.00", "Ti 3.17 3.96 14.14", "N 3.17 6.05 14.42", "Ti 1.06 6.05 14.59", "N 1.06 8.11 14.82", "Ti 3.17 8.09 15.00", "N 3.17 10.13 15.28", "Ti 1.06 10.06 15.38", "Ti 3.17 12.15 15.59", "N 1.06 12.22 15.64", "N 3.17 14.36 15.84", "Ti 1.06 14.39 15.88", "Ti 3.17 1.54 15.97", "N 1.06 1.53 15.98", "N 3.17 3.62 16.19", "Ti 1.06 3.60 16.22", "N 1.06 5.69 16.57", "Ti 3.17 5.67 16.59", "N 3.17 7.77 16.97", "Ti 1.06 7.76 16.98", "N 1.06 9.85 17.37", "Ti 3.17 9.87 17.39", "Ti 1.06 11.96 17.66", "N 3.17 11.95 17.71", "Ti 3.17 14.06 17.89", "N 1.06 14.06 17.94", "N 3.17 1.21 18.11", "Ti 1.06 1.20 18.13", "Ti 3.17 3.30 18.33", "N 1.06 3.31 18.34", "Ti 1.06 5.41 18.67", "N 3.17 5.39 18.67", "N 1.06 7.48 19.06", "Ti 3.17 7.48 19.06", "N 3.17 9.57 19.46", "Ti 1.06 9.56 19.46", "N 1.06 11.66 19.79", "Ti 3.17 11.66 19.80", "Ti 1.06 13.76 20.00", "N 3.17 13.76 20.02", "N 1.06 0.90 20.19", "Ti 3.17 0.90 20.24", "N 3.17 3.02 20.42", "Ti 1.06 3.00 20.47", "Ti 3.17 5.09 20.74", "N 1.06 5.11 20.76", "Ti 1.06 7.21 21.15", "N 3.17 7.19 21.16", "Ti 3.17 9.29 21.54", "N 1.06 9.27 21.56", "Ti 1.06 11.36 21.91", "N 3.17 11.34 21.94", "N 1.06 13.43 22.15", "Ti 3.17 13.42 22.16", "Ti 1.06 0.57 22.25", "N 3.17 0.60 22.29", "N 1.06 2.75 22.49", "Ti 3.17 2.81 22.54", "Ti 1.06 4.90 22.75", "N 3.17 4.84 22.85", "Ti 3.17 6.88 23.13", "N 1.06 6.85 23.31", "Ti 1.06 8.91 23.54", "N 3.17 8.91 23.71", "Ti 3.17 11.00 23.99", "N 1.06 11.00 24.13", "Ti 1.06 13.14 24.33", "N 3.17 13.12 24.33", "Ti 3.17 0.27 24.33", "N 1.06 0.32 24.38", "Ti 1.06 2.30 24.46", "N 3.17 2.43 24.46"]}, "run_times": ["search for the boundary's low forms, on the learned potential NEP89 (in LAMMPS) and the learned potential PET-MAD, 4 runs: 1,607 to 2,166 s each on 16 vCPUs (AMD EPYC).", "r²SCAN relaxation of the bulk, in our DFT code (2 atoms): 16 s on 16 vCPUs (AMD EPYC).", "r²SCAN relaxation of one form of the boundary, with single points of it and of the perfect crystal, in our DFT code, 3 runs (156 to 172 atoms): 271 to 382 s each on 32 vCPUs (AMD EPYC).", "r²SCAN single points of the bicrystal and the perfect crystal, in our DFT code, 3 runs (90 to 172 atoms): 472 to 2,049 s each on 32 vCPUs (AMD EPYC, AMD EPYC 9755, Intel Xeon).", "search for the weakest cut, on the learned potential PET-MAD (156 atoms): 111 s on 16 vCPUs (Intel Xeon).", "r²SCAN relaxation and single point of the cleaved cell, in our DFT code, 2 runs (94 to 156 atoms): 464 to 826 s each on 32 vCPUs (AMD EPYC, Intel Xeon).", "PBEsol relaxation of the bulk, in our DFT code (2 atoms): 14 s on 16 vCPUs (AMD EPYC).", "PBEsol single points of the bicrystal and the perfect crystal, in our DFT code (156 atoms): 1,364 s on 32 vCPUs (Intel Xeon).", "PBEsol single point of the cleaved cell, in our DFT code (156 atoms): 579 s on 32 vCPUs (AMD EPYC).", "RPBE relaxation of the bulk, in our DFT code (2 atoms): 17 s on 16 vCPUs (AMD EPYC).", "RPBE single points of the bicrystal and the perfect crystal, in our DFT code (156 atoms): 858 s on 32 vCPUs (Intel Xeon).", "RPBE single point of the cleaved cell, in our DFT code (156 atoms): 580 s on 32 vCPUs (AMD EPYC).", "search for the perfect crystal's weakest flat cut, on the learned potential PET-MAD (94 atoms): 37 s on 8 vCPUs (AMD EPYC)."]}